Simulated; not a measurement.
{"formula": "Mg3PdO2(BO3)2", "space_group": "C2/m", "property": "phonon spectrum", "method": {"name": "harmonic phonons by finite displacements in r²SCAN", "program": "The DFT code for the forces and phonopy 4.13 for the interpolation, with our own scripts for the force constants and sums", "known_error": "In our tests of r²SCAN on insulators without moments, the highest optical frequency at Γ, without any longitudinal shift, was typically 1.3% from the measured one (91 crystals) and the entropy at 298 K 1.2% (62), with nine in ten within about 6 and 4%, but one soft polar mode was 30% too low."}, "notes": ["The force constants are from frozen waves at 12 distinct wavevectors, on a superlattice that is at least 10 Å across.", "The LO–TO splitting is from Born charges and ε∞ found by perturbation theory with r²SCAN.", "The optical frequencies at Γ are without the shift of the longitudinal modes.", "The sums over the modes are given whether or not the crystal survives to each temperature, and leave out anharmonicity and thermal expansion.", "An instability between the calculated wavevectors could be missed, as could a weak one to a uniform strain.", "The Debye temperature is that of a Debye spectrum with the same mean frequency, and can lie far from the usual one, which rests on the sound waves.", "The dispersion's lines are in the reciprocal axes of the conventional cell, and run from Γ up to the wave that doubles the primitive cell. A point with * is interpolated, which is least sure for the lowest branches, and can make a real mode imaginary. At ζ = 0 the longitudinal modes have their shift for that direction.", "Wavevectors q are in the reciprocal axes of the conventional cell.", "The remaining notes are on the crystal's structure and ground state.", "In our tests on compounds of Rh, Ir, Pd, Pt or Au with oxygen or a halogen, the gap in r²SCAN was typically 30 to 50% narrower than HSE06's, which may itself be too wide."], "structure": {"cell": {"a": 16.832, "b": 3.09, "c": 5.203, "beta": 90.39}, "sites": [["Mg", "2a", 0, 0, 0], ["Mg", "4i", 0.1847, 0, 0.3356], ["Pd", "2d", 0, 0.5, 0.5], ["B", "4i", 0.3508, 0, 0.1585], ["O", "4i", 0.0591, 0, 0.3428], ["O", "4i", 0.3086, 0, 0.3801], ["O", "4i", 0.3227, 0, 0.9169], ["O", "4i", 0.4362, 0, 0.1715]], "relaxed_in": "r²SCAN", "starting_structure": "a guess, made by putting other elements into another crystal's structure, and relaxing or resizing it with learned potentials"}, "values": {"has_imaginary_modes": false, "highest_frequency_cm-1": 1535, "optical_frequencies_at_gamma_cm-1": [96, 159, 165, 178, 219, 238, 240, 266, 289, 291, 309, 313, 324, 364, 373, 373, 385, 405, 407, 413, 425, 431, 518, 540, 547, 573, 607, 636, 655, 663, 675, 704, 705, 922, 931, 1131, 1238, 1412, 1433], "highest_longitudinal_frequency_at_gamma_cm-1": 1483, "frequencies_at_zone_boundary_cm-1": {"q = (1, 0, 0)": [51, 73, 80, 128, 129, 166, 192, 206, 238, 240, 244, 268, 288, 318, 326, 331, 369, 376, 382, 399, 408, 408, 416, 444, 466, 518, 544, 547, 574, 613, 641, 652, 660, 682, 704, 705, 926, 935, 1227, 1236, 1419, 1432], "q = (0, 0, 1/2)": [90, 131, 145, 158, 166, 170, 191, 229, 245, 258, 266, 280, 299, 320, 329, 337, 343, 378, 387, 388, 393, 398, 412, 446, 515, 520, 529, 547, 577, 610, 622, 647, 650, 692, 703, 705, 918, 940, 1140, 1172, 1434, 1535], "q = (1, 0, 1/2)": [112, 119, 148, 157, 164, 165, 176, 217, 231, 258, 264, 296, 305, 331, 333, 342, 371, 379, 385, 386, 389, 400, 410, 413, 510, 520, 530, 547, 582, 611, 630, 632, 662, 696, 703, 705, 923, 934, 1137, 1169, 1443, 1522], "q = (1/2, 1/2, 1/2)": [180, 205, 222, 227, 237, 245, 262, 267, 269, 289, 317, 331, 333, 342, 357, 374, 383, 395, 410, 411, 418, 425, 430, 446, 466, 519, 524, 530, 549, 601, 607, 623, 640, 678, 776, 776, 902, 918, 1114, 1130, 1414, 1416], "q = (1/2, 1/2, 0)": [188, 198, 223, 230, 236, 244, 248, 259, 263, 295, 312, 318, 321, 343, 353, 362, 380, 385, 400, 409, 414, 421, 436, 446, 502, 507, 520, 522, 552, 601, 620, 625, 640, 670, 777, 777, 916, 919, 1131, 1162, 1387, 1387]}, "dispersion_cm-1": {"(ζ, 0, 0)": {"ζ = 0": [0, 0, 0, 96, 159, 165, 178, 225, 237, 240, 266, 289, 309, 309, 324, 325, 364, 373, 377, 385, 407, 408, 425, 431, 477, 518, 542, 547, 573, 619, 636, 655, 664, 675, 704, 705, 929, 931, 1224, 1238, 1419, 1433], "ζ = 1/2*": [34, 47, 82, 89, 144, 165, 187, 219, 238, 240, 267, 269, 288, 318, 325, 330, 367, 375, 383, 389, 406, 408, 424, 435, 473, 518, 543, 547, 573, 616, 640, 651, 663, 679, 704, 705, 927, 934, 1225, 1237, 1419, 1433], "ζ = 1": [51, 73, 80, 128, 129, 166, 192, 206, 238, 240, 244, 268, 288, 318, 326, 331, 369, 376, 382, 399, 408, 408, 416, 444, 466, 518, 544, 547, 574, 613, 641, 652, 660, 682, 704, 705, 926, 935, 1227, 1236, 1419, 1432]}, "(0, ζ, 0)": {"ζ = 0": [0, 0, 0, 99, 159, 165, 178, 219, 238, 245, 266, 289, 291, 309, 313, 324, 364, 373, 385, 402, 405, 412, 413, 425, 431, 518, 540, 573, 607, 612, 636, 655, 663, 675, 705, 743, 922, 931, 1131, 1238, 1412, 1433], "ζ = 1/2*": [188, 198, 225, 230, 234, 242, 250, 259, 267, 293, 305, 318, 328, 342, 352, 364, 376, 387, 399, 410, 410, 430, 431, 445, 502, 507, 519, 523, 551, 601, 620, 625, 639, 670, 777, 777, 916, 919, 1131, 1162, 1387, 1388], "ζ = 1": [51, 73, 80, 128, 129, 166, 192, 206, 238, 240, 244, 268, 288, 318, 326, 331, 369, 376, 382, 399, 408, 408, 416, 444, 466, 518, 544, 547, 574, 613, 641, 652, 660, 682, 704, 705, 926, 935, 1227, 1236, 1419, 1432]}, "(0, 0, ζ)": {"ζ = 0": [0, 0, 0, 96, 160, 165, 178, 220, 237, 240, 266, 289, 291, 309, 314, 324, 364, 373, 385, 385, 407, 412, 425, 431, 469, 518, 547, 573, 579, 609, 636, 655, 666, 677, 704, 705, 927, 931, 1139, 1238, 1433, 1475], "ζ = 1/4*": [57, 81, 115, 125, 164, 204, 206, 217, 234, 234, 263, 270, 292, 298, 318, 345, 365, 377, 379, 385, 399, 401, 420, 460, 472, 519, 547, 563, 576, 605, 636, 651, 653, 687, 704, 705, 921, 937, 1139, 1205, 1429, 1511], "ζ = 1/2": [90, 131, 145, 158, 166, 170, 191, 229, 245, 258, 266, 280, 299, 320, 329, 337, 343, 378, 387, 388, 393, 398, 412, 446, 515, 520, 529, 547, 577, 610, 622, 647, 650, 692, 703, 705, 918, 940, 1140, 1172, 1434, 1535]}}, "density_of_states": {"bin_width_cm-1": 100, "percent_of_modes": [1, 8, 18, 20, 12, 11, 11, 5, 0, 5, 0, 4, 0, 1, 4, 0]}, "mean_frequency_cm-1": 513, "mean_frequency_by_element_cm-1": {"Mg": 326, "Pd": 275, "B": 896, "O": 517}, "debye_temperature_of_the_mean_frequency_K": 984, "widest_gap_cm-1": 173, "branch_groups": [{"branches": 34, "range_cm-1": [0, 696], "kinetic_energy_percent": {"O": 60, "Mg": 26}}, {"branches": 2, "range_cm-1": [703, 777], "kinetic_energy_percent": {"B": 74, "O": 25}}, {"branches": 2, "range_cm-1": [902, 941], "kinetic_energy_percent": {"O": 89, "B": 10}}, {"branches": 2, "range_cm-1": [1114, 1238], "kinetic_energy_percent": {"B": 60, "O": 39}}, {"branches": 2, "range_cm-1": [1387, 1535], "kinetic_energy_percent": {"B": 72, "O": 27}}], "zero_point_energy_meV_per_atom": 95.4, "vibrational_free_energy_meV_per_atom": {"50 K": 95, "100 K": 95, "200 K": 90, "298 K": 80, "600 K": 17, "1000 K": -117}, "vibrational_entropy_J_per_K_mol_atoms": {"50 K": 0.3, "100 K": 1.9, "200 K": 7.3, "298 K": 12.9, "600 K": 26.2, "1000 K": 37.7}, "isochoric_heat_capacity_J_per_K_mol_atoms": {"50 K": 0.9, "100 K": 4.4, "200 K": 11.6, "298 K": 16.0, "600 K": 21.5, "1000 K": 23.5}, "isochoric_specific_heat_at_298_K_J_per_g_K": 0.681, "mean_on_site_force_constant_N_per_m": {"Mg": 169, "Pd": 632, "B": 619, "O": 321}, "rms_displacement_along_one_axis_at_298_K_Å": {"Mg": 0.071, "Pd": 0.051, "B": 0.065, "O": 0.071}, "rms_displacement_along_one_axis_at_0_K_Å": {"Mg": 0.049, "Pd": 0.028, "B": 0.05, "O": 0.052}, "rms_displacement_by_axis_at_298_K_Å": {"Mg": {"a": 0.073, "b": 0.072, "c": 0.069}, "Pd": {"a": 0.051, "b": 0.051, "c": 0.05}, "B": {"a": 0.065, "b": 0.07, "c": 0.061}, "O": {"a": 0.069, "b": 0.079, "c": 0.065}}}, "ground_state": {"method": "r²SCAN", "program": "dft", "energy_above_hull_meV_per_atom": 0, "magnetic_order": "none"}, "notes_on_the_results": {"notes": ["The zone's boundary is listed only where a wave doubles the cell. The softest mode there has 51% of its kinetic energy on Pd, 32% on O and 15% on Mg, and moves the atoms mostly along b."]}, "run_times": {"this_property": ["r²SCAN single point, 222 runs: from 9 s (14 atoms, 216 k-points) to 67 s (84 atoms, 36 k-points) on 16 vCPUs (AMD EPYC), summing to 1.8 h.", "r²SCAN DFPT permittivity and Born charges with their ground state (14 atoms, 135 k-points, further k-points of its own for the field's response): 13 s on 16 vCPUs (AMD EPYC).", "phonopy, phonon spectrum and thermal properties from given force constants (14 atoms): 7 s on 4 vCPUs (AMD EPYC).", "phonopy, phonon density of states from given force constants (14 atoms): 4 s on 4 vCPUs (AMD EPYC).", "phonopy, phonon dispersion from given force constants (14 atoms): 2 s on 4 vCPUs (AMD EPYC).", "Together these used 30 vCPU-hours."]}}